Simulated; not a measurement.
{"material": "P6₃/mcm Ti₅Si₃(10-10) on Fm-3m GeTe(110)", "family": "metals on semiconductors and insulators", "design": {"substrate": "GeTe Fm-3m", "film": "Ti5Si3", "fit": 1}, "method": "One abrupt interface between two stoichiometric slabs in vacuum, at 0 K, with the film strained to the substrate. Indices are on the axes of each space group's standard setting. Each crystal was relaxed beforehand in r²SCAN+rVV10 in VASP. The learned potential PET-MAD ranked its faces and endings, and with D3 chose the arrangement, and but for magnetic metals and some other magnets set the film's thinning and inner displacements and each slab's far face, which DFT holds as they are. r²SCAN+rVV10 in our DFT code (PAW, 480 eV, dipole correction) relaxed up to 6 Å on each side of the interface, and the same atoms of each slab alone, for up to three pairs of endings. The values are those of the pair with the highest work of separation less the cost of its two cuts, which is the potential's less what the bare slabs gain in DFT. Band edges are those of the unstrained bulk crystals in HSE06, plus any spin–orbit shift from r²SCAN in VASP, lined up by the atoms' potentials in each slab's middle, and followed to the interface along any field there.", "check_against_measurements": {"summary": "The barriers were compared with published measurements on 249 pairs, whatever face was measured and with a pair's two barriers related by its measured gap, and were 0.45 eV off for electrons and 0.53 for holes (root mean square), with the largest misses on wide gaps. Their differences between two substrates under one metal beat predicting none, though for electrons only narrowly without the gaps of over 5 eV, but those between two metals on one substrate didn't: they were 0.44 eV off against 0.38, though 70% of those measured at 0.2 eV or more had the right sign. The works were compared with those of 62 pairs, mostly from liquid drops on ceramics or glass and then raised by 28% (the median by which the solid metals' calculated surface energies exceed their liquids' measured surface tensions), and were 0.76 J/m² too high on average, most of all on nitrides, SiC and diamond, and their differences were worse than predicting none (1.04 against 0.54 J/m²). The dipole is unchecked. Where two metals' barriers were calculated to differ by 0.65 eV or more, the measured difference was typically a third of that, so a ranking of metals is the calculation's, and may not hold in real contacts. The 25 electron barriers that were calculated at 0.6 eV or less, with 1.5 eV or more for holes, were 0.5 eV too low on average. About a fifth of the library was added after this comparison: most of its magnets, ordered alloys and semimetals, every crystal of over 24 atoms, and those with Pr, Nd or a noble gas. Eleven electron barriers with those metals, seven of them Cr's, were then 0.77 eV off, or 0.43 without Cr on BN, which was 2.2 eV too low. Three more were stopped unfinished.", "properties": {"electron barrier": {"bar": "missed, with an error in a change of substrate of 0.63 eV, against a bar of 0.40 and 1.31 for predicting no change", "least_change_taken_as_resolved": "0.65 eV"}, "hole barrier": {"bar": "missed, with an error in a change of substrate of 0.80 eV, against a bar of 0.40 and 1.71 for predicting no change", "least_change_taken_as_resolved": "0.8 eV"}}, "failed": {"a barrier's change between two metals on one substrate": "an error of 0.44 eV, against a bar of 0.40 and 0.38 for predicting no change", "work of separation": "an error in a change of 1.04 J/m², against a bar of 0.45 and 0.54 for predicting no change"}}, "known_limit": "Against measurements of liquid metals on crystals with a gap, this method's works of separation did worse than predicting no change. They are those of ideal, clean faces, and can be many times the measured ones, above all on diamond, SiC and nitrides. Our DFT code often warns that a k-mesh, which is shifted off Γ, lacks the crystal's symmetry. For 107 bulk crystals with that warning, the HSE06 gaps were within 0.1 eV of VASP's. Its effect on the slabs is untested.", "warnings": ["Spin–orbit coupling may close or invert GeTe's gap, which these edges don't allow for, so they may be out by a few tenths of an eV.", "Nothing tests how far the two crystals would react in time, or whether this interface could be grown. Other faces, endings or oxygen contents can give very different values."], "caution": "Some of these results are doubtful; see the notes after them.", "substrate": {"formula": "GeTe", "space_group": "Fm-3m", "lattice_lengths_A": [5.945, 5.945, 5.945], "face": "(110)", "cells_in_the_ending": 1, "outer_planes_before_relaxing": "GeTe, GeTe at 2.1 Å", "on_the_relaxed_bare_face": "each element's outermost atom lies at a depth of 0.0 Å for Te and 0.3 Å for Ge", "hse06_gap_eV": 0.28, "r2scan_rvv10_gap_without_spin_orbit_coupling_eV": 0.12, "spin_orbit_coupling_included": true, "bare_ionisation_energy_eV": 4.54, "bare_electron_affinity_eV": 4.26}, "film": {"formula": "Ti5Si3", "space_group": "P6_3/mcm", "lattice_lengths_A": [7.44, 7.44, 5.104], "face": "(10-10)", "cells_in_the_ending": 1, "outer_planes_before_relaxing": "Ti₂, Ti₂ at 0.5 Å, Si₂ at 0.9 Å, Si₂ at 2.3 Å", "on_the_relaxed_bare_face": "each element's outermost atom lies at a depth of 0.0 Å for Ti and 0.7 Å for Si", "note": "The lattice lengths are the unstrained crystal's, and the bare levels the strained film's.", "bare_work_function_eV": 3.75}, "fit": "2 cells of Ti₅Si₃(10-10) on 3 of GeTe(110), with [1-210] along [1-1-2], in 75.0 Å² and 130 atoms; the film is strained by +0.9% and −2.1% in the plane and +0.8% along its normal", "values": {"electron_barrier_eV": 0.42, "hole_barrier_eV": -0.14, "work_of_separation_J_per_m2": 2.89, "shortest_distance_across_A": 2.36, "interface_dipole_eV": -0.93}, "standard_errors": {"electron_barrier_eV": 0.2, "hole_barrier_eV": 0.2, "interface_dipole_eV": 0.2}, "definitions": {"electron_barrier_eV": "The substrate's conduction edge less the Fermi level.", "hole_barrier_eV": "The Fermi level less the substrate's valence edge.", "work_of_separation_J_per_m2": "The energy to part the interface into two relaxed slabs, with the film still strained.", "shortest_distance_across_A": "The shortest distance between an atom of the substrate and one of the film.", "interface_dipole_eV": "How far joining raises the film's levels against the substrate's, from where a common vacuum level puts them.", "standard_errors": "Rough allowances for tied endings, a field in a slab, charge in r²SCAN's bands or a semimetal's gap on the k-mesh. They aren't statistical, and leave out the method's own error."}, "search": ["the learned potential PET-MAD, with D3's dispersion, relaxed 30 placings of 3 pairs of endings, and has a work of separation of 2.83 J/m² for this one", "GeTe ends, before relaxing and in one cell of its face, in GeTe, GeTe at 2.1 Å", "Ti₅Si₃ ends, before relaxing and in one cell of its face, in Ti₂, Ti₂ at 0.5 Å, Si₂ at 0.9 Å, Si₂ at 2.3 Å"], "other_endings": ["in the same DFT with Ti₅Si₃ ending in Ti₂Si₂, Ti₂ at 1.6 Å, Ti₂ at 2.1 Å, Si₂ at 2.5 Å, which ranks 1.07 J/m² behind: electron barrier 0.56 eV, hole barrier −0.28 eV, dipole −0.83 eV and work of separation 1.82 J/m², with a bare work function of 4.00 eV for Ti₅Si₃ and Ti–Ge nearest across (its joined cell's furthest atom, of Ge, moved 2.11 Å; less sure, for charge in r²SCAN's own bands, a negative barrier, a rearranged joined cell and the start of a reaction or of mixing)", "in the same DFT with Ti₅Si₃ ending in Si₂, Ti₂ at 0.4 Å, Ti₂ at 0.9 Å, Ti₂Si₂ at 2.5 Å, which ranks 1.18 J/m² behind: electron barrier 0.35 eV, hole barrier −0.07 eV, dipole +0.04 eV and work of separation 1.68 J/m², with a bare work function of 4.65 eV for Ti₅Si₃ and Ti–Ge nearest across (its joined cell's furthest atom, of Ge, moved 0.36 Å; less sure, for charge in r²SCAN's own bands and a negative barrier)"], "bonding": "shortest distance across 2.36 Å (Ti–Ge, the film's atom first); contacts within 1.17 times their covalent radii and 0.7 Å of both atoms' shortest: Ti–Ge 16.0 per nm² at 2.36–3.06 Å, Si–Ge 2.7 per nm² at 2.38 Å, Ti–Te 10.7 per nm² at 2.72–3.07 Å", "structure": {"cell_A": [[4.204, 5.945, 0.0], [-8.407, 5.945, 0.0], [0.0, 0.0, 48.0]], "symbols": "Ge Te Ge Te Ge Te Ge Te Ge Te Ge Te Ge Te Ge Te Ge Te Ge Te Ge Te Ge Te Ge Te Ge Te Ge Te Ge Te Ge Te Ge Te Ge Te Ge Te Ge Te Ge Te Ge Te Ge Te Ge Te Ge Te Ge Te Ge Te Ge Te Ge Te Ge Te Ge Te Ge Te Ti Ti Si Si Ti Ti Ti Ti Si Si Si Si Ti Ti Ti Ti Ti Ti Si Si Ti Ti Ti Ti Si Si Si Si Ti Ti Ti Ti Ti Ti Si Si Ti Ti Ti Ti Si Si Si Si Ti Ti Ti Ti Ti Ti Si Si Ti Ti Ti Ti Si Si Si Si Ti Ti Ti Ti", "substrate_atoms": 66, "positions_from_the_learned_potential_A": [[-4.2, 6.12, 7.09], [-4.2, 8.83, 6.8], [-2.1, 8.98, 8.69], [-2.1, 5.88, 8.93], [-4.2, 6.14, 11.21], [-4.2, 8.86, 11.13], [-2.1, 8.92, 13.16], [-2.1, 5.94, 13.16], [-4.2, 5.94, 15.27], [-4.2, 8.92, 15.27], [-2.1, 8.92, 17.37], [-2.1, 5.94, 17.37], [-4.2, 5.94, 19.47], [-4.2, 8.92, 19.47], [-2.1, 8.92, 21.57], [-2.1, 5.94, 21.57], [-4.22, 5.9, 23.8], [-4.2, 8.97, 23.65], [-2.06, 8.78, 25.68], [-2.1, 5.98, 25.74], [-3.19, 6.01, 28.2], [-4.16, 8.83, 27.84], [0.0, 0.17, 7.09], [0.0, 2.89, 6.8], [2.11, 3.04, 8.69], [-6.3, 5.88, 8.93], [0.0, 0.19, 11.21], [-0.0, 2.92, 11.13], [-6.31, 8.92, 13.16], [-6.31, 5.94, 13.16], [0.0, 0.0, 15.27], [0.0, 2.97, 15.27], [2.1, 2.97, 17.37], [-6.31, 5.94, 17.37], [0.0, 0.0, 19.47], [0.0, 2.97, 19.47], [2.1, 2.97, 21.57], [-6.31, 5.94, 21.57], [-4.17, 11.8, 23.83], [0.04, 3.01, 23.66], [-6.35, 8.78, 25.8], [-6.29, 5.99, 25.77], [-6.26, 6.28, 28.68], [-0.02, 3.06, 27.83], [0.0, 6.12, 7.09], [0.0, 8.83, 6.8], [-2.1, 3.04, 8.69], [2.1, 5.88, 8.93], [0.0, 6.14, 11.21], [-0.0, 8.86, 11.13], [-2.1, 2.97, 13.16], [2.1, 5.94, 13.16], [0.0, 5.94, 15.27], [-0.0, 8.92, 15.27], [-2.1, 2.97, 17.37], [2.1, 5.94, 17.37], [0.0, 5.94, 19.47], [-0.0, 8.92, 19.47], [-2.1, 2.97, 21.57], [2.1, 5.94, 21.57], [0.18, 5.81, 23.72], [-4.2, 3.03, 23.71], [-2.15, 2.78, 25.78], [2.14, 5.94, 25.76], [2.27, 5.52, 28.7], [-0.01, 8.75, 27.74], [-1.98, 3.67, 41.07], [2.23, 5.18, 41.07], [-0.48, 5.8, 41.2], [0.73, 3.06, 41.2], [0.63, 7.38, 39.59], [-0.38, 1.47, 39.59], [-6.18, 8.88, 39.04], [0.13, 4.43, 39.04], [2.46, 5.51, 38.63], [-2.21, 3.35, 38.63], [-0.1, 6.33, 37.26], [0.35, 2.52, 37.26], [-8.28, 5.91, 36.85], [-1.98, 1.45, 36.85], [1.71, 4.44, 36.35], [-1.46, 4.41, 36.35], [0.09, 6.61, 34.72], [0.15, 2.25, 34.7], [-2.61, 2.84, 34.72], [2.82, 6.04, 34.74], [-1.47, 4.42, 33.1], [1.68, 4.39, 33.23], [-8.28, 5.92, 32.66], [-1.96, 1.49, 32.61], [0.4, 2.53, 32.11], [-0.04, 6.28, 32.19], [-2.17, 3.34, 30.75], [2.47, 5.41, 31.07], [-6.2, 8.88, 30.07], [0.16, 4.46, 30.23], [-0.34, 1.34, 29.91], [0.69, 7.3, 29.93], [-6.19, 6.65, 41.07], [-1.97, 8.15, 41.07], [-4.69, 8.77, 41.2], [-3.47, 6.03, 41.2], [-3.57, 10.35, 39.59], [-4.59, 4.45, 39.59], [-1.98, 5.91, 39.04], [-4.08, 7.4, 39.04], [-1.74, 8.48, 38.63], [-6.42, 6.32, 38.63], [-4.31, 9.31, 37.26], [-3.85, 5.49, 37.26], [-4.08, 2.94, 36.85], [-6.18, 4.43, 36.85], [-2.49, 7.42, 36.35], [-5.66, 7.38, 36.35], [-4.1, 9.58, 34.7], [-4.05, 5.22, 34.72], [-6.77, 5.79, 34.75], [-1.35, 8.98, 34.72], [-5.64, 7.44, 33.22], [-2.49, 7.41, 33.1], [-4.08, 2.94, 32.53], [-6.2, 4.39, 32.62], [-3.91, 5.53, 32.19], [-4.37, 9.31, 32.12], [-6.39, 6.39, 31.06], [-1.79, 8.5, 30.76], [-1.98, 5.91, 30.54], [-4.11, 7.4, 30.29], [-4.62, 4.51, 29.89], [-3.61, 10.46, 29.93]], "relaxed_positions_A": [[-4.2, 6.12, 7.09], [-4.2, 8.83, 6.8], [-2.1, 8.98, 8.69], [-2.1, 5.88, 8.93], [-4.2, 6.14, 11.21], [-4.2, 8.86, 11.13], [-2.1, 8.92, 13.16], [-2.1, 5.94, 13.16], [-4.2, 5.94, 15.27], [-4.2, 8.92, 15.27], [-2.1, 8.92, 17.37], [-2.1, 5.94, 17.37], [-4.2, 5.94, 19.47], [-4.2, 8.92, 19.47], [-2.1, 8.92, 21.57], [-2.1, 5.94, 21.57], [-4.32, 5.88, 23.72], [-4.18, 8.93, 23.65], [-2.03, 8.76, 25.74], [-2.09, 5.94, 25.79], [-2.1, 5.89, 28.41], [-4.22, 8.84, 27.84], [0.0, 0.17, 7.09], [0.0, 2.89, 6.8], [2.11, 3.04, 8.69], [-6.3, 5.88, 8.93], [0.0, 0.19, 11.21], [-0.0, 2.92, 11.13], [-6.31, 8.92, 13.16], [-6.31, 5.94, 13.16], [0.0, 0.0, 15.27], [0.0, 2.97, 15.27], [2.1, 2.97, 17.37], [-6.31, 5.94, 17.37], [0.0, 0.0, 19.47], [0.0, 2.97, 19.47], [2.1, 2.97, 21.57], [-6.31, 5.94, 21.57], [-4.2, 11.78, 23.82], [0.01, 2.98, 23.64], [-6.29, 8.77, 25.72], [-6.32, 5.98, 25.77], [-6.29, 6.18, 28.69], [0.08, 2.97, 27.83], [0.0, 6.12, 7.09], [0.0, 8.83, 6.8], [-2.1, 3.04, 8.69], [2.1, 5.88, 8.93], [0.0, 6.14, 11.21], [-0.0, 8.86, 11.13], [-2.1, 2.97, 13.16], [2.1, 5.94, 13.16], [0.0, 5.94, 15.27], [0.0, 8.92, 15.27], [-2.1, 2.97, 17.37], [2.1, 5.94, 17.37], [0.0, 5.94, 19.47], [0.0, 8.92, 19.47], [-2.1, 2.97, 21.57], [2.1, 5.94, 21.57], [0.14, 5.8, 23.7], [-4.21, 2.99, 23.7], [-2.12, 2.79, 25.73], [2.12, 5.92, 25.75], [2.22, 5.6, 28.69], [0.04, 8.86, 27.73], [-2.04, 3.67, 41.13], [2.17, 5.17, 41.13], [-0.54, 5.79, 41.26], [0.67, 3.05, 41.25], [0.57, 7.37, 39.65], [-0.45, 1.47, 39.65], [-6.24, 8.88, 39.1], [0.06, 4.42, 39.1], [2.4, 5.5, 38.69], [-2.27, 3.34, 38.69], [-0.16, 6.33, 37.31], [0.29, 2.51, 37.31], [-8.35, 5.91, 36.9], [-2.04, 1.45, 36.9], [1.65, 4.44, 36.41], [-1.52, 4.4, 36.41], [0.06, 6.6, 34.77], [0.08, 2.24, 34.74], [-2.68, 2.85, 34.76], [2.79, 6.01, 34.78], [-1.52, 4.42, 33.17], [1.64, 4.37, 33.25], [-8.34, 5.91, 32.64], [-2.01, 1.47, 32.67], [0.31, 2.54, 32.14], [-0.03, 6.24, 32.23], [-2.17, 3.28, 30.81], [2.35, 5.43, 31.06], [-6.25, 8.87, 30.1], [0.08, 4.48, 30.14], [-0.37, 1.34, 29.96], [0.55, 7.31, 29.94], [-6.25, 6.64, 41.13], [-2.03, 8.14, 41.13], [-4.75, 8.76, 41.26], [-3.53, 6.02, 41.25], [-3.63, 10.34, 39.65], [-4.65, 4.44, 39.65], [-2.04, 5.9, 39.1], [-4.14, 7.39, 39.1], [-1.8, 8.47, 38.69], [-6.48, 6.31, 38.69], [-4.37, 9.3, 37.31], [-3.91, 5.48, 37.31], [-4.14, 2.93, 36.9], [-6.24, 4.42, 36.9], [-2.55, 7.41, 36.41], [-5.73, 7.38, 36.41], [-4.16, 9.57, 34.74], [-4.14, 5.22, 34.77], [-6.87, 5.8, 34.78], [-1.4, 8.97, 34.76], [-5.73, 7.45, 33.26], [-2.56, 7.39, 33.17], [-4.14, 2.94, 32.53], [-6.28, 4.39, 32.67], [-4.07, 5.58, 32.24], [-4.4, 9.27, 32.14], [-6.43, 6.38, 31.06], [-1.91, 8.51, 30.82], [-2.05, 5.89, 30.77], [-4.16, 7.34, 30.14], [-4.63, 4.49, 29.94], [-3.72, 10.47, 29.96]], "largest_force_eV_per_A": 0.03}, "notes_on_the_results": {"warnings": ["The Fermi level has reached r²SCAN's own valence band, whose carriers hold it back, so the barriers are less sure. The edges are read just behind the relaxed atoms.", "A negative barrier's size isn't reliable, since the edges were corrected after the charge had settled, and the k-mesh misses the band's extremum. It means that there is little or no barrier, and that the other is about the gap.", "The joined cell has rearranged, moving an atom of Ge in GeTe by 2.4 Å, and another search could end elsewhere."]}, "run_times": ["structure search with the learned potential PET-MAD and D3 (130 atoms): 219 s on 16 vCPUs (Intel Xeon).", "r²SCAN+rVV10 potentials and edges of a bulk crystal in our DFT code (2 atoms): 3 s on 16 vCPUs (AMD EPYC).", "HSE06 band edges of a bulk crystal in our DFT code (2 atoms): 5 s on 16 vCPUs (AMD EPYC).", "r²SCAN+rVV10 relaxation of a slab in our DFT code, 7 runs (64 to 130 atoms): 31 to 311 s each on 16 vCPUs (AMD EPYC, Intel Xeon).", "r²SCAN+rVV10 single point of a slab in our DFT code, 3 runs (130 atoms): 220 to 398 s each on 60 vCPUs (Intel Xeon).", "r²SCAN+rVV10 single point of a slab in our DFT code, 4 runs (64 to 66 atoms): 44 to 116 s each on 16 vCPUs (AMD EPYC)."]}